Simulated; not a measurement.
{"material": "Pnma GeS(100) on Pbcm PbO(100)", "family": "junctions of semiconductors and insulators", "design": {"substrate": "PbO", "film": "GeS", "fit": 1}, "method": "One abrupt interface between two stoichiometric slabs in vacuum, at 0 K, with the film strained to the substrate. Indices are on the axes of each space group's standard setting. Each crystal was relaxed beforehand in r²SCAN+rVV10 in VASP. The learned potential PET-MAD ranked its faces and endings, and with D3 chose the arrangement, and but for magnetic metals and some other magnets set the film's thinning and inner displacements and each slab's far face, which DFT holds as they are. r²SCAN+rVV10 in our DFT code (PAW, 480 eV, dipole correction) relaxed up to 6 Å on each side of the interface, and the same atoms of each slab alone, for up to three pairs of endings. The values are those of the pair with the highest work of separation less the cost of its two cuts, which is the potential's less what the bare slabs gain in DFT. Band edges are those of the unstrained bulk crystals in HSE06, plus any spin–orbit shift from r²SCAN in VASP, lined up by the atoms' potentials in each slab's middle, and followed to the interface along any field there.", "check_against_measurements": {"summary": "The valence offsets were compared with published measurements on 103 pairs, whatever face was measured, and the conduction offsets on 40, many of them derived from measured gaps. They were 0.91 and 0.93 eV off (root mean square). Half of the valence offsets were within 0.38 eV, but 19 missed by over 1 eV, and the worst by 3.9 eV. Sorted afterwards, those with a face that is said to be made neutral by a partly filled plane, or with a warning of a field, did no better than predicting no change, and those with a gap of over 6 eV were about 1.2 eV off. The work and the dipole are unchecked. About a fifth of the library was added after this comparison: most of its magnets, ordered alloys and semimetals, every crystal of over 24 atoms, and those with Pr, Nd or a noble gas.", "properties": {"valence offset": {"bar": "missed, with a mean error in a change of 0.92 eV, against a bar of 0.35 and 1.76 for predicting no change", "least_change_taken_as_resolved": "0.95 eV"}, "conduction offset": {"bar": "missed, with a mean error in a change of 0.70 eV, against a bar of 0.35 and 1.42 for predicting no change", "least_change_taken_as_resolved": "0.95 eV"}}}, "warnings": ["Nothing tests how far the two crystals would react in time, or whether this interface could be grown. Other faces, endings or oxygen contents can give very different values."], "substrate": {"formula": "PbO", "space_group": "Pbcm", "lattice_lengths_A": [5.915, 5.502, 4.724], "face": "(100)", "cells_in_the_ending": 1, "outer_planes_before_relaxing": "Pb₂, O₂ at 0.6 Å, O₂ at 2.2 Å, Pb₂ at 2.7 Å", "on_the_relaxed_bare_face": "each element's outermost atom lies at a depth of 0.0 Å for Pb and 0.6 Å for O", "hse06_gap_eV": 2.9, "r2scan_rvv10_gap_without_spin_orbit_coupling_eV": 2.45, "spin_orbit_coupling_included": true, "bare_ionisation_energy_eV": 5.45, "bare_electron_affinity_eV": 2.55}, "film": {"formula": "GeS", "space_group": "Pnma", "lattice_lengths_A": [10.519, 3.602, 4.409], "face": "(100)", "cells_in_the_ending": 1, "outer_planes_before_relaxing": "GeS, GeS at 2.5 Å", "on_the_relaxed_bare_face": "each element's outermost atom lies at a depth of 0.0 Å for Ge and 0.3 Å for S", "note": "The lattice lengths are the unstrained crystal's, and the bare levels the strained film's.", "hse06_gap_eV": 1.69, "r2scan_rvv10_gap_without_spin_orbit_coupling_eV": 1.3, "spin_orbit_coupling_included": true, "bare_ionisation_energy_eV": 5.12, "bare_electron_affinity_eV": 3.43}, "fit": "5 cells of GeS(100) on 3 of PbO(100), with [011] along [010], in 78.0 Å² and 196 atoms; the film is strained by +1.6% and −3.4% in the plane and +0.4% along its normal", "values": {"valence_offset_eV": 0.5, "conduction_offset_eV": -0.72, "work_of_separation_J_per_m2": 0.36, "shortest_distance_across_A": 3.64, "interface_dipole_eV": 0.17, "alignment": "straddling (type I), with the lower conduction edge in GeS and the higher valence edge in GeS"}, "standard_errors": {}, "definitions": {"valence_offset_eV": "The film's valence edge less the substrate's.", "conduction_offset_eV": "The film's conduction edge less the substrate's.", "work_of_separation_J_per_m2": "The energy to part the interface into two relaxed slabs, with the film still strained.", "shortest_distance_across_A": "The shortest distance between an atom of the substrate and one of the film.", "interface_dipole_eV": "How far joining raises the film's levels against the substrate's, from where a common vacuum level puts them."}, "search": ["the learned potential PET-MAD, with D3's dispersion, relaxed 32 placings, and has a work of separation of 0.34 J/m² for this one", "PbO ends, before relaxing and in one cell of its face, in Pb₂, O₂ at 0.6 Å, O₂ at 2.2 Å, Pb₂ at 2.7 Å", "GeS ends, before relaxing and in one cell of its face, in GeS, GeS at 2.5 Å"], "other_endings": [], "bonding": "shortest distance across 3.64 Å (S–Pb, the film's atom first); contacts within 1.17 times their covalent radii and 0.7 Å of both atoms' shortest: none", "structure": {"cell_A": [[0.0, 5.502, 0.0], [-14.172, 0.0, 0.0], [0.0, 0.0, 61.44]], "symbols": "Pb Pb O O O O Pb Pb Pb Pb O O O O Pb Pb Pb Pb O O O O Pb Pb Pb Pb O O O O Pb Pb Pb Pb O O O O Pb Pb Pb Pb O O O O Pb Pb Pb Pb O O O O Pb Pb Pb Pb O O O O Pb Pb Pb Pb O O O O Pb Pb Pb Pb O O O O Pb Pb Pb Pb O O O O Pb Pb Pb Pb O O O O Pb Pb Ge S S Ge Ge S S Ge Ge S S Ge Ge S S Ge Ge S S Ge Ge S S Ge Ge S S Ge Ge S S Ge Ge S S Ge Ge S S Ge Ge S S Ge Ge S S Ge Ge S S Ge Ge S S Ge Ge S S Ge Ge S S Ge Ge S S Ge Ge S S Ge Ge S S Ge Ge S S Ge Ge S S Ge Ge S S Ge Ge S S Ge Ge S S Ge Ge S S Ge", "substrate_atoms": 96, "positions_from_the_learned_potential_A": [[-5.89, 2.79, 6.79], [-8.25, 5.42, 6.79], [-5.89, 4.98, 7.36], [-8.25, 3.23, 7.36], [-8.26, 0.49, 8.95], [-5.89, 2.22, 8.95], [-8.25, 2.67, 9.52], [-5.89, 0.04, 9.51], [-5.9, 2.81, 12.72], [-8.27, 5.44, 12.72], [-5.9, 5.0, 13.29], [-8.27, 3.25, 13.29], [-8.27, 0.5, 14.89], [-5.9, 2.25, 14.89], [-8.27, 2.69, 15.46], [-5.9, 0.06, 15.46], [-5.9, 2.81, 18.64], [-8.27, 5.44, 18.64], [-5.9, 5.0, 19.21], [-8.27, 3.25, 19.21], [-8.27, 0.5, 20.8], [-5.9, 2.25, 20.8], [-8.27, 2.69, 21.37], [-5.9, 0.06, 21.37], [-5.93, 2.8, 24.62], [-8.27, 5.44, 24.62], [-5.91, 4.98, 25.17], [-8.27, 3.26, 25.17], [-8.28, 0.49, 26.78], [-5.91, 2.25, 26.78], [-8.29, 2.68, 27.34], [-5.91, 0.06, 27.34], [-1.17, 2.79, 6.79], [-3.53, 5.42, 6.79], [-1.17, 4.98, 7.36], [-3.53, 3.23, 7.36], [-3.53, 0.49, 8.95], [-1.17, 2.22, 8.95], [-3.53, 2.67, 9.52], [-1.17, 0.04, 9.51], [-1.18, 2.81, 12.72], [-3.54, 5.44, 12.72], [-1.18, 5.0, 13.29], [-3.54, 3.25, 13.29], [-3.54, 0.5, 14.89], [-1.18, 2.25, 14.89], [-3.54, 2.69, 15.46], [-1.18, 0.06, 15.46], [-1.18, 2.81, 18.64], [-3.54, 5.44, 18.64], [-1.18, 5.0, 19.21], [-3.54, 3.25, 19.21], [-3.54, 0.5, 20.8], [-1.18, 2.25, 20.8], [-3.54, 2.69, 21.37], [-1.18, 0.06, 21.37], [-1.21, 2.8, 24.56], [-3.57, 5.45, 24.6], [-1.18, 4.99, 25.12], [-3.55, 3.26, 25.14], [-3.54, 0.51, 26.75], [-1.18, 2.23, 26.71], [-3.54, 2.7, 27.31], [-1.19, 0.04, 27.28], [-10.62, 2.79, 6.79], [-12.98, 5.42, 6.79], [-10.62, 4.98, 7.36], [-12.98, 3.23, 7.36], [-12.98, 0.49, 8.95], [-10.62, 2.22, 8.95], [-12.98, 2.67, 9.52], [-10.61, 0.04, 9.51], [-10.63, 2.81, 12.72], [-12.99, 5.44, 12.72], [-10.63, 5.0, 13.29], [-12.99, 3.25, 13.29], [-12.99, 0.5, 14.89], [-10.63, 2.25, 14.89], [-12.99, 2.69, 15.46], [-10.63, 0.06, 15.46], [-10.63, 2.81, 18.64], [-12.99, 5.44, 18.64], [-10.63, 5.0, 19.21], [-12.99, 3.25, 19.21], [-12.99, 0.5, 20.8], [-10.63, 2.25, 20.8], [-12.99, 2.69, 21.37], [-10.63, 0.06, 21.37], [-10.63, 2.79, 24.6], [-13.0, 5.43, 24.56], [-10.63, 4.98, 25.14], [-12.99, 3.25, 25.12], [-13.0, 0.5, 26.71], [-10.63, 2.24, 26.76], [-13.02, 2.69, 27.28], [-10.67, 0.04, 27.31], [-3.78, 2.59, 54.65], [-1.36, 2.73, 54.33], [-4.18, 2.19, 52.3], [-3.78, 5.35, 52.0], [-2.96, 3.47, 49.26], [-2.54, 1.14, 48.97], [-5.39, 0.59, 46.89], [-2.96, 0.73, 46.6], [-3.67, 2.67, 43.99], [-1.25, 2.81, 43.69], [-4.09, 2.26, 41.62], [-3.67, 5.42, 41.32], [-2.96, 3.47, 38.71], [-2.54, 1.14, 38.42], [-5.39, 0.59, 36.33], [-2.96, 0.73, 36.04], [-3.78, 2.58, 33.31], [-1.36, 2.74, 32.99], [-4.21, 2.14, 30.95], [-3.79, 5.3, 30.66], [-6.62, 4.79, 54.65], [-4.19, 4.93, 54.33], [-7.02, 4.39, 52.3], [-6.61, 2.05, 52.0], [-5.8, 0.17, 49.26], [-5.38, 3.34, 48.97], [-8.22, 2.79, 46.89], [-5.79, 2.93, 46.6], [-6.51, 4.87, 43.99], [-4.08, 5.01, 43.69], [-6.92, 4.46, 41.62], [-6.51, 2.12, 41.32], [-5.8, 0.17, 38.71], [-5.38, 3.34, 38.42], [-8.22, 2.79, 36.33], [-5.79, 2.93, 36.04], [-6.63, 4.76, 33.3], [-4.2, 4.91, 33.0], [-7.04, 4.35, 30.93], [-6.63, 2.01, 30.65], [-12.28, 3.69, 54.65], [-9.86, 3.83, 54.33], [-12.69, 3.29, 52.3], [-12.28, 0.95, 52.0], [-11.47, 4.57, 49.26], [-11.05, 2.24, 48.97], [-13.89, 1.69, 46.89], [-11.46, 1.83, 46.6], [-12.17, 3.77, 43.99], [-9.75, 3.91, 43.69], [-12.59, 3.36, 41.62], [-12.18, 1.02, 41.32], [-11.47, 4.57, 38.71], [-11.05, 2.24, 38.42], [-13.89, 1.69, 36.33], [-11.46, 1.83, 36.04], [-12.28, 3.72, 33.33], [-9.86, 3.84, 33.01], [-12.69, 3.32, 30.97], [-12.3, 0.96, 30.65], [-9.45, 1.49, 54.65], [-7.03, 1.63, 54.33], [-9.85, 1.09, 52.3], [-9.45, 4.25, 52.0], [-8.63, 2.37, 49.26], [-8.21, 0.04, 48.97], [-11.06, 4.99, 46.89], [-8.63, 5.13, 46.6], [-9.34, 1.57, 43.99], [-6.91, 1.71, 43.69], [-9.76, 1.16, 41.62], [-9.34, 4.32, 41.32], [-8.63, 2.37, 38.71], [-8.21, 0.04, 38.42], [-11.06, 4.99, 36.33], [-8.63, 5.13, 36.04], [-9.46, 1.49, 33.29], [-7.03, 1.61, 32.99], [-9.87, 1.09, 30.92], [-9.47, 4.22, 30.65], [-0.95, 0.38, 54.65], [-12.7, 0.53, 54.33], [-1.35, 5.49, 52.3], [-0.94, 3.15, 52.0], [-0.13, 1.27, 49.26], [-13.88, 4.44, 48.97], [-2.56, 3.89, 46.89], [-0.13, 4.03, 46.6], [-0.84, 0.47, 43.99], [-12.58, 0.61, 43.69], [-1.25, 0.06, 41.62], [-0.84, 3.22, 41.32], [-0.13, 1.27, 38.71], [-13.88, 4.44, 38.42], [-2.56, 3.89, 36.33], [-0.13, 4.03, 36.04], [-0.94, 0.41, 33.33], [-12.69, 0.57, 33.0], [-1.37, 5.49, 30.98], [-0.94, 3.15, 30.65]], "relaxed_positions_A": [[-5.89, 2.79, 6.79], [-8.25, 5.42, 6.79], [-5.89, 4.98, 7.36], [-8.25, 3.23, 7.36], [-8.26, 0.49, 8.95], [-5.89, 2.22, 8.95], [-8.25, 2.67, 9.52], [-5.89, 0.04, 9.51], [-5.9, 2.81, 12.72], [-8.27, 5.44, 12.72], [-5.9, 5.0, 13.29], [-8.27, 3.25, 13.29], [-8.27, 0.5, 14.89], [-5.9, 2.25, 14.89], [-8.27, 2.69, 15.46], [-5.9, 0.06, 15.46], [-5.9, 2.81, 18.64], [-8.27, 5.44, 18.64], [-5.9, 5.0, 19.21], [-8.27, 3.25, 19.21], [-8.27, 0.5, 20.8], [-5.9, 2.25, 20.8], [-8.27, 2.69, 21.37], [-5.9, 0.06, 21.37], [-5.92, 2.8, 24.65], [-8.26, 5.43, 24.64], [-5.91, 4.99, 25.22], [-8.28, 3.25, 25.21], [-8.28, 0.49, 26.8], [-5.91, 2.25, 26.8], [-8.29, 2.67, 27.37], [-5.9, 0.06, 27.37], [-1.17, 2.79, 6.79], [-3.53, 5.42, 6.79], [-1.17, 4.98, 7.36], [-3.53, 3.23, 7.36], [-3.53, 0.49, 8.95], [-1.17, 2.22, 8.95], [-3.53, 2.67, 9.52], [-1.17, 0.04, 9.51], [-1.18, 2.81, 12.72], [-3.54, 5.44, 12.72], [-1.18, 5.0, 13.29], [-3.54, 3.25, 13.29], [-3.54, 0.5, 14.89], [-1.18, 2.25, 14.89], [-3.54, 2.69, 15.46], [-1.18, 0.06, 15.46], [-1.18, 2.81, 18.64], [-3.54, 5.44, 18.64], [-1.18, 5.0, 19.21], [-3.54, 3.25, 19.21], [-3.54, 0.5, 20.8], [-1.18, 2.25, 20.8], [-3.54, 2.69, 21.37], [-1.18, 0.06, 21.37], [-1.21, 2.81, 24.57], [-3.57, 5.44, 24.62], [-1.19, 4.99, 25.14], [-3.55, 3.26, 25.18], [-3.54, 0.5, 26.77], [-1.18, 2.23, 26.72], [-3.52, 2.7, 27.34], [-1.18, 0.05, 27.3], [-10.62, 2.79, 6.79], [-12.98, 5.42, 6.79], [-10.62, 4.98, 7.36], [-12.98, 3.23, 7.36], [-12.98, 0.49, 8.95], [-10.62, 2.22, 8.95], [-12.98, 2.67, 9.52], [-10.61, 0.04, 9.51], [-10.63, 2.81, 12.72], [-12.99, 5.44, 12.72], [-10.63, 5.0, 13.29], [-12.99, 3.25, 13.29], [-12.99, 0.5, 14.89], [-10.63, 2.25, 14.89], [-12.99, 2.69, 15.46], [-10.63, 0.06, 15.46], [-10.63, 2.81, 18.64], [-12.99, 5.44, 18.64], [-10.63, 5.0, 19.21], [-12.99, 3.25, 19.21], [-12.99, 0.5, 20.8], [-10.63, 2.25, 20.8], [-12.99, 2.69, 21.37], [-10.63, 0.06, 21.37], [-10.62, 2.8, 24.61], [-13.0, 5.42, 24.57], [-10.64, 4.99, 25.17], [-13.0, 3.24, 25.14], [-13.0, 0.49, 26.72], [-10.64, 2.24, 26.76], [-13.01, 2.68, 27.29], [-10.67, 0.05, 27.32], [-3.85, 2.52, 54.5], [-1.43, 2.67, 54.18], [-4.25, 2.13, 52.15], [-3.84, 5.29, 51.85], [-3.03, 3.41, 49.12], [-2.61, 1.07, 48.82], [-5.46, 0.52, 46.74], [-3.03, 0.67, 46.45], [-3.74, 2.61, 43.84], [-1.31, 2.75, 43.54], [-4.16, 2.2, 41.47], [-3.74, 5.36, 41.17], [-3.03, 3.41, 38.56], [-2.61, 1.07, 38.27], [-5.46, 0.52, 36.18], [-3.03, 0.67, 35.89], [-3.78, 2.58, 33.25], [-1.37, 2.75, 32.94], [-4.21, 2.15, 30.89], [-3.77, 5.3, 30.59], [-6.68, 4.72, 54.5], [-4.26, 4.87, 54.18], [-7.09, 4.33, 52.15], [-6.68, 1.99, 51.85], [-5.86, 0.11, 49.12], [-5.45, 3.27, 48.82], [-8.29, 2.72, 46.74], [-5.86, 2.87, 46.45], [-6.57, 4.81, 43.84], [-4.15, 4.95, 43.54], [-6.99, 4.4, 41.47], [-6.57, 2.06, 41.17], [-5.86, 0.11, 38.56], [-5.45, 3.27, 38.27], [-8.29, 2.72, 36.18], [-5.86, 2.87, 35.89], [-6.63, 4.77, 33.22], [-4.21, 4.91, 32.94], [-7.05, 4.36, 30.86], [-6.62, 2.01, 30.58], [-12.35, 3.62, 54.5], [-9.93, 3.77, 54.18], [-12.76, 3.23, 52.15], [-12.35, 0.89, 51.85], [-11.53, 4.51, 49.12], [-11.12, 2.17, 48.82], [-13.96, 1.62, 46.74], [-11.53, 1.77, 46.45], [-12.24, 3.71, 43.84], [-9.82, 3.85, 43.54], [-12.66, 3.3, 41.47], [-12.24, 0.96, 41.17], [-11.53, 4.51, 38.56], [-11.12, 2.17, 38.27], [-13.96, 1.62, 36.18], [-11.53, 1.77, 35.89], [-12.27, 3.73, 33.28], [-9.86, 3.85, 32.96], [-12.69, 3.33, 30.93], [-12.29, 0.98, 30.6], [-9.52, 1.42, 54.5], [-7.1, 1.57, 54.18], [-9.92, 1.03, 52.15], [-9.51, 4.19, 51.85], [-8.7, 2.31, 49.12], [-8.28, -0.03, 48.82], [-11.13, 4.92, 46.74], [-8.7, 5.07, 46.45], [-9.41, 1.51, 43.84], [-6.98, 1.65, 43.54], [-9.82, 1.1, 41.47], [-9.41, 4.26, 41.17], [-8.7, 2.31, 38.56], [-8.28, -0.03, 38.27], [-11.13, 4.92, 36.18], [-8.7, 5.07, 35.89], [-9.46, 1.49, 33.22], [-7.04, 1.61, 32.93], [-9.88, 1.09, 30.85], [-9.48, 4.22, 30.59], [-1.01, 0.32, 54.5], [-12.77, 0.47, 54.18], [-1.42, 5.43, 52.15], [-1.01, 3.09, 51.85], [-0.2, 1.21, 49.12], [-13.95, 4.37, 48.82], [-2.62, 3.82, 46.74], [-0.19, 3.97, 46.45], [-0.9, 0.41, 43.84], [-12.65, 0.55, 43.54], [-1.32, -0.0, 41.47], [-0.91, 3.16, 41.17], [-0.2, 1.21, 38.56], [-13.95, 4.37, 38.27], [-2.62, 3.82, 36.18], [-0.19, 3.97, 35.89], [-0.93, 0.42, 33.28], [-12.69, 0.57, 32.95], [-1.37, 5.5, 30.93], [-0.92, 3.17, 30.59]], "largest_force_eV_per_A": 0.018}, "run_times": ["structure search with the learned potential PET-MAD and D3 (196 atoms): 369 s on 16 vCPUs (AMD EPYC).", "r²SCAN+rVV10 potentials and edges of a bulk crystal in our DFT code, 2 runs (8 atoms): 3 to 6 s each on 16 vCPUs (AMD EPYC, Intel Xeon).", "HSE06 band edges of a bulk crystal in our DFT code, 2 runs (8 atoms): 5 to 6 s each on 16 vCPUs (AMD EPYC).", "r²SCAN+rVV10 relaxation of a slab in our DFT code, 3 runs (96 to 196 atoms): 170 to 967 s each on 16 vCPUs (Intel Xeon).", "r²SCAN+rVV10 single point of a slab in our DFT code, 3 runs (96 to 196 atoms): 82 to 881 s each on 16 vCPUs (Intel Xeon)."]}